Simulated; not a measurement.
{"title": "Diffusion of Ni through TaB₂, as an interstitial", "series": ["Guests in TaB₂, between the sites", "Ni in conducting borides, oxides and phosphides, between the sites"], "method": "Plane-wave PAW DFT in our DFT code, in a neutral periodic cell of the ideal crystal, of fixed size, at 0 K, with no zero-point energy or spin–orbit coupling. The learned potential PET-OMat-S 1.0 proposed starting structures, and gives none of the values. r²SCAN relaxed them with quicker settings: a 2×2×2 k-mesh, a smearing of 0.2 eV, coarser grids, larger cores for a host's late metals, and plane waves that fade out around 390 eV. r²SCAN's energies are single points at those structures, on a 6×6×5 mesh (interpolated from a coarser one) with that cutoff at 510 eV and a search for lower electronic and magnetic states, and are extrapolated from a smearing of 0.1 eV to none. PBEsol, RPBE and optB86b-vdW gave single points on the coarse mesh, with spin only where r²SCAN has moments and with those structures stretched to each one's own lattice, and take r²SCAN's correction for the mesh. HSE06 did likewise at r²SCAN's lattice, for r²SCAN's lowest form and highest saddle alone, though a hybrid on so coarse a mesh is unreliable in a conductor. Tantalum has 13 valence electrons.", "search": "The potential found 20 forms and tried 78 paths between them. r²SCAN then made 35 relaxations, screened the saddles that could matter by single points, and made 25 climbing-image elastic bands, from bent starts. No saddle's vibrations were calculated. The search lets the guest push out a host atom that stays near, but adds no other defect to the ideal crystal. This is diffusion through the perfect lattice, while in a real film grain boundaries are often much faster.", "definitions": "The migration barrier is the highest saddle of the lowest path found on which the guest can travel without end, over the defect's lowest form. The highest saddle over the guest's own element is the solution energy plus the barrier. The guest comes from face-centred cubic Ni, whose atoms' moments, in μB, are 0.7 in r²SCAN, 0.6 in PBEsol, 0.7 in RPBE and 0.6 in optB86b-vdW. A relaxation volume is by how much the defect would swell the crystal at a fixed shape (which the bulk modulus also assumes), and directions are on the conventional cell's three axes.", "known_errors": "Interstitials' barriers in compounds haven't been checked against measurements. In tests, a final mesh 1.6 times as dense moved 9 barriers by 0.01 eV on average (0.4% of their size, and 0.03 eV at most), and 21 vacancies' formation energies by 0.03 eV on average (1.4% of their size, and 0.13 eV at most). Cells of twice the size moved 14 barriers by 0.09 eV on average (3.0% of their size, and 0.39 eV at most), and 12 vacancies' formation energies by 0.07 eV on average (2.3% of their size, and 0.29 eV at most). VASP in our DFT code's place moved 7 barriers by 0.01 eV on average (0.3% of their size, and 0.02 eV at most), and 4 vacancies' formation energies by 0.01 eV on average (0.3% of their size, and 0.02 eV at most). The search can miss a lower path or form. Of 53 routes that a test searched again, twice as hard and with other potentials, 4 ended with a saddle or a resting form over 0.1 eV lower, and 2 with one that much higher, by up to 23% of the barrier. ", "doubts": ["Some of these results are doubtful; see the notes after them."], "host": {"name": "TaB₂", "structure": "AlB₂ type", "space_group": "P6/mmm (191)", "r²SCAN lattice constants, Å": [3.09, 3.09, 3.304], "r²SCAN bulk modulus, GPa": 315, "supercell": "192 sites, at least 12.36 Å from their images", "formation energy, eV per atom": {"r²SCAN": -0.68, "PBEsol": -0.71, "RPBE": -0.63, "optB86b-vdW": -0.66}, "r²SCAN mean Bader charges, e": {"Ta": 1.52, "B": -0.76}}, "values": {"migration barrier, eV": {"r²SCAN": 3.17, "PBEsol": 2.99, "RPBE": 3.12, "optB86b-vdW": 3.0, "HSE06": 3.23}, "solution energy, eV": {"r²SCAN": 4.15, "PBEsol": 4.31, "RPBE": 4.04, "optB86b-vdW": 4.12}, "highest saddle over the guest's own element, eV": {"r²SCAN": 7.32, "PBEsol": 7.3, "RPBE": 7.15, "optB86b-vdW": 7.12}, "directions": "That barrier is for travel within the (0 0 1) plane or any equivalent.", "migration barrier in all three dimensions, eV": {"r²SCAN": 3.23, "PBEsol": 3.06, "RPBE": 3.16, "optB86b-vdW": 3.08}, "with the guest never resting on a host atom's site": {"lowest such form over the lowest of all, eV": {"r²SCAN": 2.84, "PBEsol": 2.72, "RPBE": 2.82, "optB86b-vdW": 2.72}, "migration barrier from that form, eV": {"r²SCAN": 0.33, "PBEsol": 0.27, "RPBE": 0.3, "optB86b-vdW": 0.28}}, "agreement": "r²SCAN, PBEsol, RPBE and optB86b-vdW put the migration barrier from 2.99 to 3.17 eV, a spread of 6% of r²SCAN's value."}, "rates": {"about": "Each is log₁₀ of a rate in s⁻¹, as ν exp(−E/kT) with that functional's energy. ν is 4.9 THz, the frequency in a sine-shaped well of the limiting hop's r²SCAN height, length and mass. That leaves out the entropy and the number of equivalent hops, which can add two or more decades, and an error of 0.1 eV is 0.75 decades at 400 °C.", "one interstitial's passages over the highest saddle": {"100 °C": {"r²SCAN": -30.1, "PBEsol": -27.8, "RPBE": -29.4, "optB86b-vdW": -27.8}, "400 °C": {"r²SCAN": -11.0, "PBEsol": -9.7, "RPBE": -10.6, "optB86b-vdW": -9.8}, "800 °C": {"r²SCAN": -2.2, "PBEsol": -1.4, "RPBE": -1.9, "optB86b-vdW": -1.4}}}, "the lowest form, in r²SCAN": {"form": "The guest is on a site of B, 0.07 Å from its centre. Empty or shared site: B (1.7 Å from the guest). An atom of B (2.0 Å from the guest) lies off the sites, 1.54 Å from an atom of B. An atom of B (2.0 Å from the guest) lies off the sites, 1.54 Å from an atom of B.", "guest's nearest atoms' distances, Å": {"B": [1.92, 1.92, 1.97, 1.97]}, "guest's moment, μB": 0.0, "relaxation volume, Å³": 17.3, "atoms around the guest (x y z from it, Å)": "B 1.63 -1.01 0.00; B -1.63 -1.01 0.00; B 0.00 1.81 -0.77; B 0.00 1.81 0.77; Ta 0.00 -1.89 -1.72; Ta 0.00 -1.89 1.72; Ta -1.63 0.81 1.84; Ta 1.63 0.81 1.84; Ta -1.63 0.81 -1.84; Ta 1.63 0.81 -1.84; B -1.41 2.56 0.00; B 1.41 2.56 0.00; B 3.09 -0.07 0.00; B -3.09 -0.07 0.00; B 1.56 -2.75 0.00; B -1.56 -2.75 0.00; B 0.00 -0.08 -3.34; B 0.00 -0.08 3.34; B 3.03 1.70 0.00; B -3.03 1.70 0.00"}, "the highest saddle, in r²SCAN": {"on a hop in which": "the guest moves 1.02 Å", "guest's nearest atoms' distances, Å": {"B": [1.87, 1.94, 2.08, 2.19], "Ta": [2.13, 2.14, 2.37]}, "guest's Bader charge, e": -0.43, "guest's Bader volume, Å³": 9.2, "guest's moment, μB": 0.0, "relaxation volume, Å³": 18.0, "atoms around the guest (x y z from it, Å)": "B 0.37 -0.21 1.82; B 0.38 -0.22 -1.89; B -1.17 0.68 1.58; Ta -1.56 -1.45 -0.15; Ta 0.46 2.08 -0.15; B -1.15 0.67 -1.74; Ta 2.05 -1.18 -0.15; B 0.33 -1.99 1.56; B 1.89 0.71 1.56; B 0.33 -2.02 -1.80; B 1.92 0.72 -1.80; Ta -2.71 1.57 -0.10; B -2.74 -0.22 1.58; B -1.18 2.49 1.58; B -2.75 -0.22 -1.80; B -1.18 2.50 -1.80"}, "path": {"about": "Energies here are r²SCAN's with the quicker settings, over form A, which is the lowest with the final ones. These hops can be repeated without end, and each round advances the guest by 1.55 Å along [1 0 0] on average.", "forms": {"A": {"energy, eV": 0.0, "form": "The guest is on a site of B, 0.07 Å from its centre. Empty or shared site: B (1.7 Å from the guest). An atom of B (2.0 Å from the guest) lies off the sites, 1.54 Å from an atom of B. An atom of B (2.0 Å from the guest) lies off the sites, 1.54 Å from an atom of B."}, "B": {"energy, eV": 2.88, "form": "The guest lies off the sites, 1.14 Å from the nearest."}, "C": {"energy, eV": 3.14, "form": "The guest lies off the sites, 1.54 Å from the nearest."}}, "hops": [{"from": "B", "to": "C", "in which": "the guest moves 1.02 Å", "top, eV": 3.18}, {"from": "C", "to": "B", "in which": "the guest moves 1.02 Å", "top, eV": 3.18}]}, "notes_on_the_results": {"doubts": ["In r²SCAN this ideal crystal would gain by forming vacancies at any chemical potentials, so a real one probably differs from it, and nothing is given for an equilibrium.", "The search stopped with hops still untried that might give a lower path."]}, "run_times": ["r²SCAN relaxation of the perfect supercell, in our DFT code (192 atoms): 106 s on 16 vCPUs (AMD EPYC).", "r²SCAN single points at the full cutoff, on the fine mesh with a search for lower electronic states, and on the coarse mesh, in our DFT code (192 atoms): 497 s on 32 vCPUs (AMD EPYC).", "single points in PBEsol, RPBE, optB86b-vdW, in our DFT code (192 atoms): 347 s on 8 vCPUs (AMD EPYC).", "relaxations of a reference crystal or molecule in each functional, in our DFT code, 8 runs (1 to 36 atoms): 5 to 52 s each on 8 vCPUs (AMD EPYC).", "a search for forms and paths with the learned potential PET-OMat-S 1.0, which only proposes structures (193 atoms): 2,492 s on 8 vCPUs (AMD EPYC).", "a stretch of the search for the lowest path, which is many r²SCAN relaxations and elastic bands, in our DFT code, 5 runs (193 atoms): 2,844 to 20,658 s each on 16 vCPUs (Intel Xeon).", "a stretch of the search for the lowest path, which is many r²SCAN relaxations and elastic bands, in our DFT code (193 atoms): 532 s on one H100.", "r²SCAN single points at the full cutoff, on the fine mesh with a search for lower electronic states, and on the coarse mesh, in our DFT code, 4 runs (193 atoms): 40 to 65 s each on one H100.", "single points in PBEsol, RPBE, optB86b-vdW, in our DFT code (193 atoms): 30 s on one H100.", "single points in HSE06, in our DFT code (193 atoms): 94 s on one H100."]}